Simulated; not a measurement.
{"series": "Adsorption of CF2 on GaN(0001)", "what_changes": "how the surface is ended", "about": "These values are gathered from the members' own records, and the series may have further members that aren't given here. A pair of members is compared in the methods that have both. The methods disagree on it if two put it in opposite orders, each by more than any stated margin, and it's otherwise too close to tell if one is within that margin. Signs are counted likewise. A percentage is null where the mean size is within the margin. Agreement between methods doesn't show that they're right.", "quantities": [{"quantity": "adsorption energy, in eV", "methods_and_checks": ["Plane-wave PAW DFT, with one adsorbate in a periodic slab's cell. A learned potential proposed the poses, r²SCAN+rVV10 relaxed the best, and the other functionals took its lowest structure, which they relaxed again on metals and left as it was elsewhere, so another form may be lower in them. Each value is for the lowest structure found in which the adsorbate stays whole, counted from the clean slab and the free adsorbate, and is negative for binding. A member that reacted in every start, or in effect in its lowest structure, is missing. Reactions weren't searched for and no barrier was calculated, so a member with no remark on a lower product may be only metastable too. Members can also differ in their cell, as each one's coverage shows, and unlike surfaces in their slab's thickness and in how fully they're ended."], "members": [{"member": "GaN(0001), with three Cl for every four top Ga atoms", "note": "1.0 per nm²; C bonded to the surface's Ga at 2.07 Å, with 2 Ga–Cl bonds of the slab opened; its class is unchecked against measurements", "r²SCAN+rVV10": -0.97, "rev-vdW-DF2": -0.75, "RPBE-D3": -0.41, "HSE06-D3": -0.79, "ωB97M-V": -0.73}, {"member": "GaN(0001), with three F for every four top Ga atoms", "note": "1.0 per nm²; C bonded to the surface's N at 1.38 Å, with 1 Ga–N bond of the slab opened, reaching below the outermost atoms; its class is unchecked against measurements", "r²SCAN+rVV10": -2.28, "rev-vdW-DF2": -1.65, "RPBE-D3": -1.07, "HSE06-D3": -1.88, "ωB97M-V": -2.0}, {"member": "GaN(0001), with H on three in four of the top Ga atoms", "note": "1.0 per nm²; C bonded to the surface's Ga at 2.17 Å; the search also met a lower product of a reaction, at -2.86 eV in r²SCAN+rVV10; its class is unchecked against measurements", "r²SCAN+rVV10": -1.3, "rev-vdW-DF2": -1.06, "RPBE-D3": -0.94, "HSE06-D3": -1.19, "ωB97M-V": -1.17}, {"member": "GaN(0001), with NH₂ on three in four of the top Ga atoms and NH₃ on the rest", "note": "1.0 per nm²; C bonded to the surface's N at 1.57 Å, hydrogen-bonded; the search also met a lower product of a reaction, at -2.78 eV in r²SCAN+rVV10; its class is unchecked against measurements; its own record has a doubt. ", "r²SCAN+rVV10": -0.33, "rev-vdW-DF2": -0.23, "RPBE-D3": -0.07, "HSE06-D3": -0.23, "ωB97M-V": -0.02}, {"member": "GaN(0001), with OH on three in four of the top Ga atoms and H₂O on the rest", "note": "1.0 per nm²; C bonded to the surface's O at 1.47 Å, hydrogen-bonded; counted from a metastable form of the clean slab; the search also met a lower product of a reaction, at -3.05 eV in r²SCAN+rVV10; its class is unchecked against measurements", "r²SCAN+rVV10": -0.72, "rev-vdW-DF2": -0.6, "RPBE-D3": -0.26, "HSE06-D3": -0.65, "ωB97M-V": -0.47}], "agreement": {"margin": 0.05, "all methods": {"on_each_member's_sign": {"agree": 4, "disagree": 0, "too_close_to_tell": 1}, "on_each_pair's_order": {"agree": 10, "disagree": 0}}, "rev-vdW-DF2 against r²SCAN+rVV10": {"on_each_member's_sign": {"agree": 5, "disagree": 0}, "on_each_pair's_order": {"agree": 10, "disagree": 0}, "mean_difference": 0.262, "mean_absolute_difference_as_percent_of_the_mean_size": 23.4, "mean_absolute_difference_in_changes_between_members_as_percent_of_their_mean_size": 26.3}, "RPBE-D3 against r²SCAN+rVV10": {"on_each_member's_sign": {"agree": 5, "disagree": 0}, "on_each_pair's_order": {"agree": 10, "disagree": 0}, "mean_difference": 0.57, "mean_absolute_difference_as_percent_of_the_mean_size": 50.9, "mean_absolute_difference_in_changes_between_members_as_percent_of_their_mean_size": 46.9}, "HSE06-D3 against r²SCAN+rVV10": {"on_each_member's_sign": {"agree": 5, "disagree": 0}, "on_each_pair's_order": {"agree": 10, "disagree": 0}, "mean_difference": 0.172, "mean_absolute_difference_as_percent_of_the_mean_size": 15.4, "mean_absolute_difference_in_changes_between_members_as_percent_of_their_mean_size": 16.5}, "ωB97M-V against r²SCAN+rVV10": {"on_each_member's_sign": {"agree": 4, "disagree": 0, "too_close_to_tell": 1}, "on_each_pair's_order": {"agree": 10, "disagree": 0}, "mean_difference": 0.242, "mean_absolute_difference_as_percent_of_the_mean_size": 21.6, "mean_absolute_difference_in_changes_between_members_as_percent_of_their_mean_size": 8.9}}}]}